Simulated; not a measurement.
{"material": "P-3m1 HfS₂(0001) on P6₃cm GdInO₃(11-20)", "family": "junctions of semiconductors and insulators", "design": {"substrate": "GdInO3", "film": "HfS2", "fit": 1}, "method": "One abrupt interface between two stoichiometric slabs in vacuum, at 0 K, with the film strained to the substrate. Indices are on the axes of each space group's standard setting. Each crystal was relaxed beforehand in r²SCAN+rVV10 in VASP. The learned potential PET-MAD ranked its faces and endings, and with D3 chose the arrangement, and but for magnetic metals and some other magnets set the film's thinning and inner displacements and each slab's far face, which DFT holds as they are. r²SCAN+rVV10 in our DFT code (PAW, 480 eV, dipole correction) relaxed up to 6 Å on each side of the interface, and the same atoms of each slab alone, for up to three pairs of endings. The values are those of the pair with the highest work of separation less the cost of its two cuts, which is the potential's less what the bare slabs gain in DFT. Band edges are those of the unstrained bulk crystals in HSE06, plus any spin–orbit shift from r²SCAN in VASP, lined up by the atoms' potentials in each slab's middle, and followed to the interface along any field there.", "check_against_measurements": {"summary": "The valence offsets were compared with published measurements on 103 pairs, whatever face was measured, and the conduction offsets on 40, many of them derived from measured gaps. They were 0.91 and 0.93 eV off (root mean square). Half of the valence offsets were within 0.38 eV, but 19 missed by over 1 eV, and the worst by 3.9 eV. Sorted afterwards, those with a face that is said to be made neutral by a partly filled plane, or with a warning of a field, did no better than predicting no change, and those with a gap of over 6 eV were about 1.2 eV off. The work and the dipole are unchecked. About a fifth of the library was added after this comparison: most of its magnets, ordered alloys and semimetals, every crystal of over 24 atoms, and those with Pr, Nd or a noble gas.", "properties": {"valence offset": {"bar": "missed, with a mean error in a change of 0.92 eV, against a bar of 0.35 and 1.76 for predicting no change", "least_change_taken_as_resolved": "0.95 eV"}, "conduction offset": {"bar": "missed, with a mean error in a change of 0.70 eV, against a bar of 0.35 and 1.42 for predicting no change", "least_change_taken_as_resolved": "0.95 eV"}}}, "known_limit": "Where our DFT code holds a lanthanide's 4f shell in the core, it uses pslibrary's PAW files with an added f projector. That projector was set by agreement with VASP, so a repeat in VASP isn't wholly independent.", "warnings": ["The 4f electrons of Gd are held in the core, as for a trivalent atom, by pslibrary's PAW files with an added f projector that was set by agreement with VASP.", "Only those faces of GdInO₃ that have small cells were tried, so it may have one of lower energy.", "Nothing tests how far the two crystals would react in time, or whether this interface could be grown. Other faces, endings or oxygen contents can give very different values."], "substrate": {"formula": "GdInO3", "space_group": "P6_3cm", "lattice_lengths_A": [6.323, 6.323, 12.297], "face": "(11-20)", "cells_in_the_ending": 1, "outer_planes_before_relaxing": "In₃O₅, O at 0.4 Å, Gd₆O₆ at 1.2 Å, In₃O₅ at 2.3 Å", "on_the_relaxed_bare_face": "each element's outermost atom lies at a depth of 0.0 Å for O, 0.3 Å for In and 1.2 Å for Gd", "hse06_gap_eV": 3.54, "r2scan_rvv10_gap_without_spin_orbit_coupling_eV": 2.57, "spin_orbit_coupling_included": true, "bare_ionisation_energy_eV": 6.81, "bare_electron_affinity_eV": 3.27}, "film": {"formula": "HfS2", "space_group": "P-3m1", "lattice_lengths_A": [3.63, 3.63, 5.885], "face": "(0001)", "cells_in_the_ending": 1, "outer_planes_before_relaxing": "S, Hf at 1.4 Å, S at 2.9 Å", "on_the_relaxed_bare_face": "each element's outermost atom lies at a depth of 0.0 Å for S and 1.4 Å for Hf", "note": "The lattice lengths are the unstrained crystal's, and the bare levels the strained film's.", "hse06_gap_eV": 1.85, "r2scan_rvv10_gap_without_spin_orbit_coupling_eV": 1.33, "spin_orbit_coupling_included": true, "bare_ionisation_energy_eV": 6.79, "bare_electron_affinity_eV": 4.94}, "fit": "12 cells of HfS₂(0001) on 1 of GdInO₃(11-20), with [1-210] along [1-100], in 134.7 Å² and 324 atoms; the film is strained by +0.6% and −2.2% in the plane and +0.9% along its normal", "values": {"valence_offset_eV": -0.36, "conduction_offset_eV": -2.05, "work_of_separation_J_per_m2": 0.36, "shortest_distance_across_A": 2.74, "interface_dipole_eV": -0.39, "alignment": "staggered (type II), with the lower conduction edge in HfS₂ and the higher valence edge in GdInO₃"}, "standard_errors": {}, "definitions": {"valence_offset_eV": "The film's valence edge less the substrate's.", "conduction_offset_eV": "The film's conduction edge less the substrate's.", "work_of_separation_J_per_m2": "The energy to part the interface into two relaxed slabs, with the film still strained.", "shortest_distance_across_A": "The shortest distance between an atom of the substrate and one of the film.", "interface_dipole_eV": "How far joining raises the film's levels against the substrate's, from where a common vacuum level puts them."}, "search": ["the learned potential PET-MAD, with D3's dispersion, relaxed 32 placings, and has a work of separation of 0.49 J/m² for this one", "GdInO₃ ends, before relaxing and in one cell of its face, in In₃O₅, O at 0.4 Å, Gd₆O₆ at 1.2 Å, In₃O₅ at 2.3 Å", "HfS₂ ends, before relaxing and in one cell of its face, in S, Hf at 1.4 Å, S at 2.9 Å", "the potential has no spin, and was given Y in place of Gd"], "other_endings": [], "bonding": "shortest distance across 2.74 Å (S–In, the film's atom first); contacts within 1.17 times their covalent radii and 0.7 Å of both atoms' shortest: S–In 2.2 per nm² at 2.74 Å", "structure": {"cell_A": [[10.952, 0.0, 0.0], [0.0, 12.297, 0.0], [0.0, 0.0, 56.0]], "symbols": "O O O In In In O O O Gd Gd Gd Gd Gd Gd O O O O O O O O O In In In O O O O O O In In In O O O Gd Gd Gd Gd Gd Gd O O O O O O O O O In In In O O O O O O In In In O O O Gd Gd Gd Gd Gd Gd O O O O O O O O O In In In O O O O O O In In In O O O Gd Gd Gd Gd Gd Gd O O O O O O O O O In In In O O O O O O In In In O O O Gd Gd Gd Gd Gd Gd O O O O O O O O O In In In O O O O O O In In In O O O Gd Gd Gd Gd Gd Gd O O O O O O O O O In In In O O O S Hf S S Hf S S Hf S S Hf S S Hf S S Hf S S Hf S S Hf S S Hf S S Hf S S Hf S S Hf S S Hf S S Hf S S Hf S S Hf S S Hf S S Hf S S Hf S S Hf S S Hf S S Hf S S Hf S S Hf S S Hf S S Hf S S Hf S S Hf S S Hf S S Hf S S Hf S S Hf S S Hf S S Hf S S Hf S S Hf S S Hf S S Hf S S Hf S S Hf S S Hf S S Hf S S Hf S S Hf S S Hf S S Hf S S Hf S S Hf S", "substrate_atoms": 180, "positions_from_the_learned_potential_A": [[0.0, 7.53, 7.52], [7.44, 11.44, 7.66], [3.52, 11.44, 7.66], [7.31, 9.43, 7.78], [3.65, 9.43, 7.78], [0.0, 9.55, 7.77], [7.19, 7.41, 7.7], [3.77, 7.41, 7.7], [0.0, 11.55, 7.81], [5.48, 12.14, 8.81], [5.48, 6.19, 8.74], [1.87, 0.41, 8.77], [9.17, 6.72, 8.77], [9.09, 0.41, 8.77], [1.79, 6.72, 8.77], [5.48, 3.89, 8.74], [5.48, 9.77, 8.81], [1.84, 2.77, 8.7], [9.14, 9.14, 8.8], [9.12, 2.77, 8.7], [1.82, 9.14, 8.8], [0.0, 5.42, 9.47], [3.88, 1.17, 9.62], [7.08, 1.17, 9.62], [0.0, 3.27, 9.57], [3.65, 3.32, 9.58], [7.31, 3.32, 9.58], [3.41, 5.46, 9.75], [7.54, 5.46, 9.75], [0.0, 1.11, 9.88], [5.48, 7.32, 10.62], [2.02, 11.57, 10.71], [8.94, 11.57, 10.71], [1.83, 9.49, 10.86], [9.12, 9.49, 10.86], [5.48, 9.43, 10.87], [1.65, 7.37, 10.89], [9.31, 7.37, 10.89], [5.48, 11.51, 10.99], [0.0, 0.02, 11.81], [0.0, 6.08, 11.8], [7.3, 0.5, 11.81], [3.64, 6.53, 11.81], [3.66, 0.5, 11.81], [7.32, 6.53, 11.81], [0.0, 3.68, 11.75], [0.0, 9.89, 11.81], [7.3, 3.0, 11.76], [3.65, 9.08, 11.82], [3.65, 3.0, 11.76], [7.31, 9.08, 11.82], [5.48, 5.39, 12.65], [9.28, 1.22, 12.74], [1.67, 1.22, 12.74], [5.48, 3.31, 12.83], [9.13, 3.31, 12.83], [1.83, 3.31, 12.83], [8.97, 5.39, 12.93], [1.98, 5.39, 12.93], [5.48, 1.22, 13.01], [10.95, 7.36, 13.71], [7.46, 11.54, 13.8], [3.49, 11.54, 13.8], [7.3, 9.46, 13.89], [3.65, 9.46, 13.89], [10.95, 9.46, 13.89], [7.15, 7.36, 13.98], [3.8, 7.36, 13.98], [10.95, 11.54, 14.07], [5.48, 12.27, 14.94], [5.48, 6.13, 14.94], [1.83, 0.43, 14.94], [9.13, 6.58, 14.94], [9.13, 0.43, 14.94], [1.83, 6.58, 14.94], [5.48, 3.69, 14.94], [5.48, 9.84, 14.94], [1.83, 2.97, 14.94], [9.13, 9.12, 14.94], [9.13, 2.97, 14.94], [1.83, 9.12, 14.94], [10.95, 5.39, 15.81], [3.8, 1.22, 15.91], [7.15, 1.22, 15.91], [10.95, 3.31, 15.99], [3.65, 3.31, 16.0], [7.3, 3.31, 16.0], [3.49, 5.39, 16.09], [7.46, 5.39, 16.09], [10.95, 1.22, 16.17], [5.48, 7.36, 16.87], [1.98, 11.54, 16.96], [8.97, 11.54, 16.96], [1.83, 9.46, 17.05], [9.13, 9.46, 17.05], [5.48, 9.46, 17.05], [1.67, 7.36, 17.14], [9.28, 7.36, 17.14], [5.48, 11.54, 17.23], [10.95, 12.27, 18.1], [10.95, 6.13, 18.1], [7.3, 0.43, 18.1], [3.65, 6.58, 18.1], [3.65, 0.43, 18.1], [7.3, 6.58, 18.1], [10.95, 3.69, 18.1], [10.95, 9.84, 18.1], [7.3, 2.97, 18.1], [3.65, 9.12, 18.1], [3.65, 2.97, 18.1], [7.3, 9.12, 18.1], [5.48, 5.39, 18.97], [9.28, 1.22, 19.07], [1.67, 1.22, 19.07], [5.48, 3.31, 19.16], [9.13, 3.31, 19.16], [1.83, 3.31, 19.16], [8.97, 5.39, 19.25], [1.98, 5.39, 19.25], [5.48, 1.22, 19.33], [10.95, 7.36, 20.03], [7.46, 11.54, 20.12], [3.49, 11.54, 20.12], [7.3, 9.46, 20.21], [3.65, 9.46, 20.21], [10.95, 9.46, 20.21], [7.15, 7.36, 20.3], [3.8, 7.36, 20.3], [0.0, 11.54, 20.33], [5.48, 12.22, 21.26], [5.48, 6.16, 21.25], [1.84, 0.38, 21.25], [9.13, 6.65, 21.25], [9.11, 0.38, 21.24], [1.82, 6.65, 21.25], [5.48, 3.73, 21.23], [5.48, 9.84, 21.27], [1.83, 2.94, 21.23], [9.13, 9.14, 21.27], [9.12, 2.94, 21.23], [1.83, 9.14, 21.27], [0.0, 5.36, 22.06], [3.82, 1.23, 22.16], [7.13, 1.23, 22.15], [10.95, 3.27, 22.2], [3.64, 3.35, 22.21], [7.31, 3.35, 22.21], [3.47, 5.43, 22.32], [7.48, 5.43, 22.32], [10.95, 1.16, 22.4], [5.48, 7.3, 23.12], [2.06, 11.57, 23.25], [8.89, 11.57, 23.24], [1.83, 9.47, 23.49], [9.12, 9.46, 23.48], [5.47, 9.42, 23.49], [1.6, 7.34, 23.4], [9.36, 7.34, 23.4], [5.48, 11.54, 23.53], [10.95, 0.02, 24.32], [10.95, 6.0, 24.25], [7.27, 0.55, 24.28], [3.62, 6.57, 24.29], [3.68, 0.55, 24.28], [7.33, 6.57, 24.29], [10.95, 3.62, 24.27], [10.95, 10.03, 24.36], [7.3, 2.98, 24.27], [3.64, 8.93, 24.39], [3.65, 2.99, 24.27], [7.31, 8.93, 24.39], [5.48, 5.41, 25.11], [9.25, 1.23, 25.24], [1.7, 1.23, 25.23], [5.48, 3.39, 25.27], [9.13, 3.27, 25.28], [1.83, 3.27, 25.27], [8.98, 5.31, 25.26], [1.97, 5.32, 25.26], [5.47, 1.32, 25.41], [1.83, 7.67, 48.48], [3.66, 8.67, 47.03], [1.83, 9.68, 45.58], [1.83, 7.62, 42.57], [3.66, 8.63, 41.12], [1.83, 9.64, 39.67], [1.83, 7.62, 36.64], [3.66, 8.63, 35.19], [1.83, 9.64, 33.74], [1.82, 7.61, 30.68], [3.65, 8.6, 29.21], [1.83, 9.62, 27.75], [1.83, 1.52, 48.48], [3.66, 2.52, 47.03], [1.83, 3.54, 45.58], [1.83, 1.47, 42.57], [3.66, 2.48, 41.12], [1.83, 3.49, 39.67], [1.83, 1.47, 36.64], [3.66, 2.48, 35.19], [1.83, 3.49, 33.74], [1.83, 1.37, 30.81], [3.65, 2.38, 29.42], [1.82, 3.4, 27.95], [0.01, 4.59, 48.48], [1.83, 5.6, 47.03], [0.0, 6.61, 45.58], [0.01, 4.55, 42.57], [1.83, 5.56, 41.12], [0.01, 6.57, 39.67], [0.01, 4.55, 36.64], [1.83, 5.56, 35.19], [0.01, 6.57, 33.74], [0.0, 4.52, 30.74], [1.83, 5.55, 29.3], [0.0, 6.49, 27.8], [9.13, 7.67, 48.48], [0.01, 8.67, 47.03], [9.13, 9.68, 45.58], [9.14, 7.62, 42.57], [0.01, 8.63, 41.12], [9.13, 9.64, 39.67], [9.14, 7.62, 36.64], [0.01, 8.63, 35.19], [9.13, 9.64, 33.74], [9.13, 7.61, 30.68], [0.0, 8.6, 29.2], [9.13, 9.62, 27.75], [0.01, 10.74, 48.48], [1.83, 11.75, 47.03], [0.0, 0.46, 45.58], [0.01, 10.7, 42.57], [1.83, 11.71, 41.12], [0.01, 0.42, 39.67], [0.01, 10.7, 36.64], [1.83, 11.71, 35.19], [0.01, 0.42, 33.74], [0.0, 10.61, 30.7], [1.83, 11.63, 29.27], [0.0, 0.4, 27.87], [9.13, 1.52, 48.48], [0.01, 2.52, 47.03], [9.13, 3.54, 45.58], [9.14, 1.47, 42.57], [0.01, 2.48, 41.12], [9.13, 3.49, 39.67], [9.14, 1.47, 36.64], [0.01, 2.48, 35.19], [9.13, 3.49, 33.74], [9.13, 1.37, 30.81], [0.0, 2.37, 29.43], [9.13, 3.4, 27.95], [7.31, 4.59, 48.48], [9.13, 5.6, 47.03], [7.31, 6.61, 45.58], [7.31, 4.55, 42.57], [9.14, 5.56, 41.12], [7.31, 6.57, 39.67], [7.31, 4.55, 36.64], [9.14, 5.56, 35.19], [7.31, 6.57, 33.74], [7.31, 4.52, 30.75], [9.13, 5.55, 29.3], [7.3, 6.49, 27.82], [5.48, 7.67, 48.48], [7.31, 8.67, 47.03], [5.48, 9.68, 45.58], [5.48, 7.62, 42.57], [7.31, 8.63, 41.12], [5.48, 9.64, 39.67], [5.48, 7.62, 36.64], [7.31, 8.63, 35.19], [5.48, 9.64, 33.74], [5.48, 7.63, 30.7], [7.3, 8.6, 29.21], [5.48, 9.61, 27.76], [7.31, 10.74, 48.48], [9.13, 11.75, 47.03], [7.31, 0.46, 45.58], [7.31, 10.7, 42.57], [9.14, 11.71, 41.12], [7.31, 0.42, 39.67], [7.31, 10.7, 36.64], [9.14, 11.71, 35.19], [7.31, 0.42, 33.74], [7.3, 10.62, 30.7], [9.13, 11.63, 29.27], [7.31, 0.41, 27.86], [5.48, 1.52, 48.48], [7.31, 2.52, 47.03], [5.48, 3.54, 45.58], [5.48, 1.47, 42.57], [7.31, 2.48, 41.12], [5.48, 3.49, 39.67], [5.48, 1.47, 36.64], [7.31, 2.48, 35.19], [5.48, 3.49, 33.74], [5.48, 1.37, 30.8], [7.3, 2.38, 29.41], [5.48, 3.42, 27.95], [3.66, 4.59, 48.48], [5.48, 5.6, 47.03], [3.66, 6.61, 45.58], [3.66, 4.55, 42.57], [5.49, 5.56, 41.12], [3.66, 6.57, 39.67], [3.66, 4.55, 36.64], [5.49, 5.56, 35.19], [3.66, 6.57, 33.74], [3.65, 4.52, 30.75], [5.48, 5.56, 29.33], [3.66, 6.49, 27.82], [3.66, 10.74, 48.48], [5.48, 11.75, 47.03], [3.66, 0.46, 45.58], [3.66, 10.7, 42.57], [5.49, 11.71, 41.12], [3.66, 0.42, 39.67], [3.66, 10.7, 36.64], [5.49, 11.71, 35.19], [3.66, 0.42, 33.74], [3.66, 10.62, 30.7], [5.48, 11.63, 29.26], [3.65, 0.41, 27.86]], "relaxed_positions_A": [[0.0, 7.53, 7.52], [7.44, 11.44, 7.66], [3.52, 11.44, 7.66], [7.31, 9.43, 7.78], [3.65, 9.43, 7.78], [0.0, 9.55, 7.77], [7.19, 7.41, 7.7], [3.77, 7.41, 7.7], [0.0, 11.55, 7.81], [5.48, 12.14, 8.81], [5.48, 6.19, 8.74], [1.87, 0.41, 8.77], [9.17, 6.72, 8.77], [9.09, 0.41, 8.77], [1.79, 6.72, 8.77], [5.48, 3.89, 8.74], [5.48, 9.77, 8.81], [1.84, 2.77, 8.7], [9.14, 9.14, 8.8], [9.12, 2.77, 8.7], [1.82, 9.14, 8.8], [0.0, 5.42, 9.47], [3.88, 1.17, 9.62], [7.08, 1.17, 9.62], [0.0, 3.27, 9.57], [3.65, 3.32, 9.58], [7.31, 3.32, 9.58], [3.41, 5.46, 9.75], [7.54, 5.46, 9.75], [0.0, 1.11, 9.88], [5.48, 7.32, 10.62], [2.02, 11.57, 10.71], [8.94, 11.57, 10.71], [1.83, 9.49, 10.86], [9.12, 9.49, 10.86], [5.48, 9.43, 10.87], [1.65, 7.37, 10.89], [9.31, 7.37, 10.89], [5.48, 11.51, 10.99], [0.0, 0.02, 11.81], [0.0, 6.08, 11.8], [7.3, 0.5, 11.81], [3.64, 6.53, 11.81], [3.66, 0.5, 11.81], [7.32, 6.53, 11.81], [0.0, 3.68, 11.75], [0.0, 9.89, 11.81], [7.3, 3.0, 11.76], [3.65, 9.08, 11.82], [3.65, 3.0, 11.76], [7.31, 9.08, 11.82], [5.48, 5.39, 12.65], [9.28, 1.22, 12.74], [1.67, 1.22, 12.74], [5.48, 3.31, 12.83], [9.13, 3.31, 12.83], [1.83, 3.31, 12.83], [8.97, 5.39, 12.93], [1.98, 5.39, 12.93], [5.48, 1.22, 13.01], [10.95, 7.36, 13.71], [7.46, 11.54, 13.8], [3.49, 11.54, 13.8], [7.3, 9.46, 13.89], [3.65, 9.46, 13.89], [10.95, 9.46, 13.89], [7.15, 7.36, 13.98], [3.8, 7.36, 13.98], [10.95, 11.54, 14.07], [5.48, 12.27, 14.94], [5.48, 6.13, 14.94], [1.83, 0.43, 14.94], [9.13, 6.58, 14.94], [9.13, 0.43, 14.94], [1.83, 6.58, 14.94], [5.48, 3.69, 14.94], [5.48, 9.84, 14.94], [1.83, 2.97, 14.94], [9.13, 9.12, 14.94], [9.13, 2.97, 14.94], [1.83, 9.12, 14.94], [10.95, 5.39, 15.81], [3.8, 1.22, 15.91], [7.15, 1.22, 15.91], [10.95, 3.31, 15.99], [3.65, 3.31, 16.0], [7.3, 3.31, 16.0], [3.49, 5.39, 16.09], [7.46, 5.39, 16.09], [10.95, 1.22, 16.17], [5.48, 7.36, 16.87], [1.98, 11.54, 16.96], [8.97, 11.54, 16.96], [1.83, 9.46, 17.05], [9.13, 9.46, 17.05], [5.48, 9.46, 17.05], [1.67, 7.36, 17.14], [9.28, 7.36, 17.14], [5.48, 11.54, 17.23], [10.95, 12.27, 18.1], [10.95, 6.13, 18.1], [7.3, 0.43, 18.1], [3.65, 6.58, 18.1], [3.65, 0.43, 18.1], [7.3, 6.58, 18.1], [10.95, 3.69, 18.1], [10.95, 9.84, 18.1], [7.3, 2.97, 18.1], [3.65, 9.12, 18.1], [3.65, 2.97, 18.1], [7.3, 9.12, 18.1], [5.48, 5.39, 18.97], [9.28, 1.22, 19.07], [1.67, 1.22, 19.07], [5.48, 3.31, 19.16], [9.13, 3.31, 19.16], [1.83, 3.31, 19.16], [8.97, 5.39, 19.25], [1.98, 5.39, 19.25], [5.48, 1.22, 19.33], [10.95, 7.36, 20.03], [7.46, 11.54, 20.12], [3.49, 11.54, 20.12], [7.3, 9.46, 20.21], [3.65, 9.46, 20.21], [10.95, 9.46, 20.21], [7.15, 7.36, 20.3], [3.8, 7.36, 20.3], [0.0, 11.53, 20.37], [5.48, 12.21, 21.26], [5.48, 6.15, 21.26], [1.83, 0.38, 21.25], [9.13, 6.65, 21.26], [9.12, 0.38, 21.25], [1.82, 6.65, 21.26], [5.48, 3.72, 21.24], [5.48, 9.81, 21.3], [1.83, 2.93, 21.24], [9.13, 9.15, 21.29], [9.12, 2.93, 21.24], [1.83, 9.15, 21.29], [0.0, 5.36, 22.1], [3.83, 1.23, 22.2], [7.13, 1.23, 22.2], [10.95, 3.27, 22.22], [3.64, 3.34, 22.23], [7.31, 3.34, 22.23], [3.47, 5.41, 22.39], [7.48, 5.41, 22.39], [10.95, 1.17, 22.46], [5.48, 7.3, 23.17], [2.05, 11.57, 23.29], [8.9, 11.57, 23.29], [1.83, 9.47, 23.5], [9.12, 9.47, 23.5], [5.48, 9.42, 23.51], [1.6, 7.35, 23.45], [9.35, 7.35, 23.45], [5.48, 11.54, 23.58], [10.95, 0.01, 24.37], [10.95, 6.0, 24.29], [7.27, 0.54, 24.33], [3.62, 6.57, 24.35], [3.68, 0.54, 24.33], [7.33, 6.57, 24.35], [10.95, 3.6, 24.29], [10.95, 10.0, 24.4], [7.3, 3.0, 24.3], [3.64, 8.95, 24.43], [3.65, 3.0, 24.3], [7.31, 8.95, 24.43], [5.48, 5.41, 25.24], [9.25, 1.23, 25.35], [1.71, 1.23, 25.35], [5.48, 3.39, 25.3], [9.13, 3.27, 25.31], [1.83, 3.27, 25.31], [8.99, 5.31, 25.39], [1.96, 5.31, 25.39], [5.48, 1.34, 25.52], [1.83, 7.63, 48.57], [3.66, 8.63, 47.12], [1.83, 9.65, 45.67], [1.83, 7.58, 42.66], [3.66, 8.59, 41.21], [1.83, 9.6, 39.76], [1.83, 7.58, 36.72], [3.66, 8.59, 35.27], [1.83, 9.6, 33.82], [1.83, 7.61, 30.75], [3.66, 8.58, 29.26], [1.83, 9.61, 27.81], [1.83, 1.48, 48.57], [3.66, 2.48, 47.12], [1.83, 3.5, 45.67], [1.83, 1.43, 42.66], [3.66, 2.44, 41.21], [1.83, 3.45, 39.76], [1.83, 1.43, 36.72], [3.66, 2.44, 35.27], [1.83, 3.45, 33.82], [1.84, 1.34, 30.9], [3.66, 2.38, 29.51], [1.83, 3.38, 28.04], [0.01, 4.55, 48.57], [1.83, 5.56, 47.12], [0.0, 6.57, 45.67], [0.01, 4.51, 42.66], [1.83, 5.52, 41.21], [0.01, 6.53, 39.76], [0.01, 4.51, 36.72], [1.83, 5.52, 35.27], [0.01, 6.53, 33.82], [0.01, 4.52, 30.84], [1.83, 5.53, 29.37], [0.01, 6.47, 27.87], [9.13, 7.63, 48.57], [0.0, 8.63, 47.12], [9.13, 9.65, 45.67], [9.13, 7.58, 42.66], [0.01, 8.59, 41.21], [9.13, 9.6, 39.76], [9.13, 7.58, 36.72], [0.01, 8.59, 35.27], [9.13, 9.6, 33.82], [9.14, 7.61, 30.75], [0.01, 8.58, 29.25], [9.13, 9.61, 27.81], [0.01, 10.7, 48.57], [1.83, 11.71, 47.12], [0.0, 0.42, 45.67], [0.01, 10.66, 42.66], [1.83, 11.67, 41.21], [0.01, 0.38, 39.76], [0.01, 10.66, 36.72], [1.83, 11.67, 35.27], [0.01, 0.38, 33.82], [0.01, 10.6, 30.77], [1.83, 11.63, 29.32], [0.01, 0.42, 27.94], [9.13, 1.48, 48.57], [0.0, 2.48, 47.12], [9.13, 3.5, 45.67], [9.13, 1.43, 42.66], [0.01, 2.44, 41.21], [9.13, 3.45, 39.76], [9.13, 1.43, 36.72], [0.01, 2.44, 35.27], [9.13, 3.45, 33.82], [9.13, 1.34, 30.9], [0.01, 2.38, 29.52], [9.14, 3.38, 28.04], [7.31, 4.55, 48.57], [9.13, 5.56, 47.12], [7.31, 6.57, 45.67], [7.31, 4.51, 42.66], [9.14, 5.52, 41.21], [7.31, 6.53, 39.76], [7.31, 4.51, 36.72], [9.14, 5.52, 35.27], [7.31, 6.53, 33.82], [7.32, 4.52, 30.85], [9.13, 5.53, 29.37], [7.3, 6.47, 27.89], [5.48, 7.63, 48.57], [7.31, 8.63, 47.12], [5.48, 9.65, 45.67], [5.48, 7.58, 42.66], [7.31, 8.59, 41.21], [5.48, 9.6, 39.76], [5.48, 7.58, 36.72], [7.31, 8.59, 35.27], [5.48, 9.6, 33.82], [5.48, 7.62, 30.77], [7.31, 8.58, 29.26], [5.48, 9.61, 27.82], [7.31, 10.7, 48.57], [9.13, 11.71, 47.12], [7.31, 0.42, 45.67], [7.31, 10.66, 42.66], [9.14, 11.67, 41.21], [7.31, 0.38, 39.76], [7.31, 10.66, 36.72], [9.14, 11.67, 35.27], [7.31, 0.38, 33.82], [7.31, 10.6, 30.77], [9.14, 11.63, 29.32], [7.31, 0.42, 27.94], [5.48, 1.48, 48.57], [7.31, 2.48, 47.12], [5.48, 3.5, 45.67], [5.48, 1.43, 42.66], [7.31, 2.44, 41.21], [5.48, 3.45, 39.76], [5.48, 1.43, 36.72], [7.31, 2.44, 35.27], [5.48, 3.45, 33.82], [5.48, 1.34, 30.9], [7.31, 2.38, 29.51], [5.48, 3.4, 28.05], [3.66, 4.55, 48.57], [5.48, 5.56, 47.12], [3.66, 6.57, 45.67], [3.66, 4.51, 42.66], [5.48, 5.52, 41.21], [3.66, 6.53, 39.76], [3.66, 4.51, 36.72], [5.48, 5.52, 35.27], [3.66, 6.53, 33.82], [3.65, 4.52, 30.85], [5.48, 5.53, 29.4], [3.67, 6.47, 27.89], [3.66, 10.7, 48.57], [5.48, 11.71, 47.12], [3.66, 0.42, 45.67], [3.66, 10.66, 42.66], [5.48, 11.67, 41.21], [3.66, 0.38, 39.76], [3.66, 10.66, 36.72], [5.48, 11.67, 35.27], [3.66, 0.38, 33.82], [3.66, 10.6, 30.77], [5.48, 11.63, 29.32], [3.66, 0.42, 27.94]], "largest_force_eV_per_A": 0.051}, "run_times": ["structure search with the learned potential PET-MAD and D3 (324 atoms): 748 s on 16 vCPUs (AMD EPYC).", "r²SCAN+rVV10 potentials and edges of a bulk crystal in our DFT code (30 atoms): 11 s on 16 vCPUs (AMD EPYC).", "HSE06 band edges of a bulk crystal in our DFT code (30 atoms): 59 s on 60 vCPUs (AMD EPYC).", "r²SCAN+rVV10 potentials and edges of a bulk crystal in our DFT code (3 atoms): 5 s on 16 vCPUs (AMD EPYC).", "HSE06 band edges of a bulk crystal in our DFT code (3 atoms): 8 s on 16 vCPUs (AMD EPYC).", "r²SCAN+rVV10 relaxation of a slab in our DFT code (324 atoms): 4,697 s on 60 vCPUs (Intel Xeon).", "r²SCAN+rVV10 single point of a slab in our DFT code (324 atoms): 1,472 s on 60 vCPUs (Intel Xeon).", "r²SCAN+rVV10 relaxation of a slab in our DFT code (180 atoms): 2,125 s on 16 vCPUs (AMD EPYC).", "r²SCAN+rVV10 single point of a slab in our DFT code (180 atoms): 738 s on 16 vCPUs (Intel Xeon).", "r²SCAN+rVV10 relaxation of a slab in our DFT code (144 atoms): 137 s on 16 vCPUs (Intel Xeon).", "r²SCAN+rVV10 single point of a slab in our DFT code (144 atoms): 144 s on 16 vCPUs (Intel Xeon)."]}